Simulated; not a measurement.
{"formula": "Y5Ge4", "space_group": "Cmce", "property": "Bader charges", "method": {"name": "r²SCAN, with Bader's analysis of the density", "program": "our DFT code", "known_error": "In our tests on over 100 crystals, our DFT code's and VASP's mean charges of an element differed by 0.01 e in the median, and by about 0.3 e at most, in perchlorates, where our DFT code's match a calculation with all the electrons."}, "notes": ["Sites are numbered by element in the order of the structure's list, and are given only where an element's atoms differ by 0.05 e or more.", "A Bader charge is not an oxidation state: in a salt it's usually smaller, and in an alloy it also counts how the atoms share the space.", "Our own script averages the atoms' charges, and gives any maximum of the density on a bond between two like atoms of a non-metal or metalloid to those atoms.", "Electrons between the atoms, as in an electride, count as an atom's unless the density has a maximum there."], "structure": {"cell": {"a": 14.751, "b": 7.705, "c": 7.717}, "sites": [["Y", "4a", 0, 0, 0], ["Y", "16g", 0.1391, 0.1711, 0.3336], ["Ge", "8d", 0.2029, 0, 0], ["Ge", "8f", 0, 0.1271, 0.6281]], "relaxed_in": "r²SCAN", "starting_structure": "a guess, made by putting other elements into another crystal's structure, and relaxing or resizing it with learned potentials"}, "values": {"mean_charges_e": {"Y": 1.61, "Ge": -2.01}, "charges_of_unlike_sites_e": {"Y1": 1.55, "Y2": 1.62, "Ge1": -2.11, "Ge2": -1.91}, "mean_basin_volumes_Å3": {"Y": 17.0, "Ge": 33.6}}, "ground_state": {"method": "r²SCAN", "program": "our DFT code", "energy_above_hull_meV_per_atom": 10, "magnetic_order": "none"}, "notes_on_the_results": {"notes": ["The remaining notes are on the crystal's structure and ground state.", "The crystal's relaxation began in space group P2_1/c with 36 atoms in the primitive cell, and ended within 0.03 Å of the higher symmetry of space group Cmce."]}, "run_times": {"this_property": ["Our DFT code, r²SCAN single point with Bader charges (18 atoms, 200 k-points): 31 s on 16 vCPUs (Intel Xeon)."]}}